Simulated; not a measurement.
{"material": "amorphous La₅₄Si₃₉Ta₇ oxynitride with 14% N", "family": "silicate, aluminate and oxynitride glasses", "design": {"Al": 0, "Mg": 0, "Sr": 0, "La": 54, "Y": 0, "Sc": 0, "Ta": 7, "Ti": 0, "nitrogen": 14}, "nominal_atomic_percent": {"La": 20.38, "Si": 14.72, "Ta": 2.64, "O": 53.54, "N": 8.72}, "method": "One small cell of this glass, which a learned potential quenched from the melt. r²SCAN in the DFT code relaxed the atoms without spin, in a cell whose volume the potential had set, and HSE06 was run on the result. A gap lies between a cell's highest filled and lowest empty levels at Γ, so tail and defect states count. The formation energy is from the elements' crystals and O₂ and N₂ molecules, with no correction. The quench is many orders of magnitude faster than any real melt's, and the glass has no hydrogen or pores, so a deposited film may be denser or lighter. This composition may crystallise, unmix or lose nitrogen when it is really melted.", "check_against_measurements": "None of these values has been checked against measurements.", "atoms_in_the_cell": {"La": 17, "N": 7, "O": 44, "Si": 12, "Ta": 2}, "shows_crystalline_order": false, "formation_energy_ev_per_atom": -3.131, "r2scan_gap_ev": 3.673, "hse06_gap_ev": 4.648, "relaxation": {"converged": true, "steps": 14, "energy_change_ev": -0.196, "largest_force_left_ev_per_angstrom": 0.028}, "structure_from_the_learned_potential": {"cubic_cell_side_angstrom": 10.689, "positions_angstrom": {"La": [[7.091, 1.892, 1.377], [3.282, 5.84, 4.63], [2.001, 9.924, 4.514], [9.327, 9.703, 2.098], [0.444, 6.441, 7.389], [6.275, 9.24, 10.683], [6.844, 5.876, 2.76], [6.644, 6.6, 6.919], [5.774, 9.706, 4.227], [0.638, 3.575, 9.902], [3.765, 1.435, 9.286], [0.655, 3.057, 6.102], [9.015, 10.329, 6.344], [7.868, 3.145, 8.057], [0.399, 5.613, 2.306], [3.612, 5.627, 10.222], [1.563, 8.795, 10.41]], "N": [[0.848, 2.972, 1.748], [4.552, 8.614, 6.775], [3.777, 9.81, 2.649], [2.331, 9.912, 8.224], [8.745, 1.9, 6.069], [8.945, 5.55, 0.397], [3.535, 1.984, 2.598]], "O": [[1.454, 5.602, 0.068], [0.575, 0.674, 3.405], [6.392, 1.844, 4.172], [9.167, 7.209, 6.292], [9.188, 6.448, 3.572], [9.19, 1.44, 2.151], [5.084, 0.724, 0.731], [9.551, 8.983, 4.416], [1.472, 1.766, 8.352], [4.03, 0.69, 5.009], [5.338, 10.531, 8.748], [4.613, 5.401, 6.719], [10.577, 7.682, 1.207], [7.03, 10.056, 2.307], [10.556, 10.485, 0.236], [8.012, 0.145, 10.25], [2.236, 7.633, 3.085], [1.212, 5.206, 5.413], [10.211, 7.519, 9.352], [6.701, 10.219, 6.409], [6.74, 8.454, 8.374], [1.965, 8.089, 6.182], [8.214, 8.148, 0.491], [5.045, 4.226, 3.952], [7.203, 7.636, 4.658], [10.025, 3.049, 4.001], [2.624, 0.266, 0.444], [10.328, 4.234, 7.789], [3.094, 3.295, 0.256], [2.698, 7.338, 8.598], [0.739, 0.407, 6.243], [4.842, 7.391, 3.172], [7.67, 3.756, 2.825], [3.677, 7.835, 0.732], [7.384, 5.401, 8.763], [7.165, 3.491, 10.402], [5.179, 2.984, 7.861], [2.709, 4.667, 2.568], [9.537, 2.066, 9.577], [3.402, 3.248, 5.814], [7.558, 4.424, 5.744], [2.846, 4.187, 8.285], [10.25, 10.536, 8.438], [6.129, 5.815, 0.459]], "Si": [[1.105, 0.27, 7.829], [7.435, 5.119, 10.394], [3.707, 0.486, 1.635], [3.619, 8.134, 2.346], [9.452, 7.152, 0.068], [9.554, 0.476, 9.866], [2.543, 3.212, 1.815], [10.585, 2.025, 2.774], [5.756, 9.512, 7.559], [4.048, 3.953, 7.205], [8.857, 7.521, 4.725], [2.981, 8.507, 7.436]], "Ta": [[8.027, 3.008, 4.641], [4.506, 2.409, 4.294]]}}, "structure_relaxed_by_dft": {"cubic_cell_side_angstrom": 10.689, "positions_angstrom": {"La": [[7.194, 1.907, 1.318], [3.304, 5.872, 4.64], [2.142, 10.039, 4.584], [9.246, 9.616, 2.045], [0.381, 6.434, 7.356], [6.168, 9.203, 0.052], [6.805, 5.821, 2.738], [6.672, 6.592, 6.896], [5.808, 9.704, 4.247], [0.629, 3.591, 9.917], [3.774, 1.474, 9.294], [0.716, 3.017, 6.058], [9.07, 10.291, 6.353], [7.9, 3.131, 7.997], [0.407, 5.617, 2.321], [3.651, 5.643, 10.152], [1.548, 8.726, 10.419]], "N": [[0.859, 3.009, 1.743], [4.382, 8.731, 6.658], [3.839, 9.838, 2.649], [2.299, 9.917, 8.305], [8.734, 1.879, 6.023], [8.967, 5.496, 0.306], [3.563, 2.022, 2.599]], "O": [[1.505, 5.666, 0.047], [0.777, 0.987, 3.672], [6.408, 1.851, 4.14], [9.113, 7.261, 6.261], [9.193, 6.461, 3.558], [9.245, 1.389, 2.363], [5.123, 0.798, 0.74], [9.38, 9.023, 4.377], [1.452, 1.783, 8.406], [4.102, 0.716, 4.995], [5.318, 10.539, 8.732], [4.638, 5.406, 6.712], [10.53, 7.649, 1.178], [7.005, 10.02, 2.309], [10.598, 10.479, 0.289], [8.052, 0.067, 10.335], [2.229, 7.695, 3.054], [1.252, 5.212, 5.446], [10.163, 7.526, 9.328], [6.792, 9.88, 6.534], [6.286, 8.213, 8.535], [1.807, 8.155, 6.191], [8.136, 8.067, 0.482], [5.092, 4.285, 3.933], [7.134, 7.54, 4.616], [10.037, 3.249, 3.98], [2.668, 0.288, 0.452], [10.339, 4.176, 7.752], [3.111, 3.335, 0.27], [2.636, 7.323, 8.54], [0.753, 0.391, 6.317], [4.832, 7.399, 3.139], [7.67, 3.726, 2.757], [3.706, 7.874, 0.715], [7.406, 5.384, 8.7], [7.103, 3.487, 10.333], [5.324, 2.941, 7.689], [2.704, 4.687, 2.607], [9.502, 2.071, 9.739], [3.442, 3.259, 5.767], [7.611, 4.383, 5.682], [2.999, 4.057, 8.302], [10.216, 10.577, 8.482], [6.137, 5.816, 0.408]], "Si": [[1.087, 0.287, 7.904], [7.429, 5.104, 10.338], [3.75, 0.517, 1.634], [3.627, 8.167, 2.329], [9.409, 7.122, 0.033], [9.573, 0.47, 9.938], [2.563, 3.25, 1.824], [10.631, 2.111, 2.849], [5.621, 9.418, 7.6], [4.15, 3.919, 7.158], [8.783, 7.521, 4.69], [2.866, 8.531, 7.415]], "Ta": [[8.091, 2.994, 4.585], [4.559, 2.449, 4.271]]}}, "run_times": ["a learned potential's quench at 7 K/ps in LAMMPS, 4 melts to a run, 4 runs (397 to 403 atoms): 2,336 to 5,175 s each on 4 vCPUs (AMD EPYC, Intel Xeon).", "a learned potential's quench of 6 small cells in LAMMPS (82 atoms): 325 s on 4 vCPUs (AMD EPYC).", "r²SCAN relaxation, 6 runs (77 to 82 atoms): 49 to 181 s each on 16 vCPUs (AMD EPYC, Intel Xeon).", "r²SCAN single point, 6 runs (77 to 82 atoms): 7 to 15 s each on 16 vCPUs (AMD EPYC, Intel Xeon).", "HSE06 single point, 6 runs (77 to 82 atoms): 20 to 42 s each on 16 vCPUs (AMD EPYC, Intel Xeon)."]}